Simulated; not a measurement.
{"material": "P6/mmm TaB₂(0001) on Fm-3m SrO(100)", "family": "metals on semiconductors and insulators", "design": {"substrate": "SrO", "film": "TaB2", "fit": 1}, "method": "One abrupt interface between two stoichiometric slabs in vacuum, at 0 K, with the film strained to the substrate. Each crystal was relaxed beforehand in r²SCAN+rVV10 in VASP. The learned potential PET-MAD ranked its faces and endings, and with D3 chose the arrangement, and but for a ferromagnet set the film's thinning and inner displacements and each slab's far face, which DFT holds as they are. r²SCAN+rVV10 in our DFT code (PAW, 480 eV, dipole correction) relaxed up to 6 Å on each side of the interface, and the same atoms of each slab alone, for up to three pairs of endings. The values are those of the pair with the highest work of separation less what its two cuts cost in the potential. Band edges are those of the unstrained bulk crystals in HSE06, plus any spin–orbit shift from r²SCAN in VASP, lined up by the atoms' potentials in each slab's middle, and followed to the interface along any field there.", "check_against_measurements": {"summary": "The barriers were compared with published measurements on 249 pairs, whatever face was measured and with a pair's two barriers related by its measured gap, and were 0.45 eV off for electrons and 0.53 for holes (root mean square), with the largest misses on wide gaps. Their differences between two substrates under one metal beat predicting none, though for electrons only narrowly without the gaps of over 5 eV, but those between two metals on one substrate didn't: they were 0.44 eV off against 0.38, though 70% of those measured at 0.2 eV or more had the right sign. The works were compared with those of 62 pairs, mostly from liquid drops on ceramics or glass and then raised by 28% (the median by which the solid metals' calculated surface energies exceed their liquids' measured surface tensions), and were 0.76 J/m² too high on average, most of all on nitrides, SiC and diamond, and their differences were worse than predicting none (1.04 against 0.54 J/m²). The dipole is unchecked. Where two metals' barriers were calculated to differ by 0.65 eV or more, the measured difference was typically a third of that, so a ranking of metals is the calculation's, and may not hold in real contacts. The 25 electron barriers that were calculated at 0.6 eV or less, with 1.5 eV or more for holes, were 0.5 eV too low on average. About a fifth of the library was added after this comparison: most of its magnets, ordered alloys and semimetals, every crystal of over 24 atoms, and those with Pr, Nd or a noble gas. Eleven electron barriers with those metals, seven of them Cr's, were then 0.77 eV off, or 0.43 without Cr on BN, which was 2.2 eV too low. Three more were stopped unfinished.", "properties": {"electron barrier": {"bar": "missed, with an error in a change of substrate of 0.63 eV, against a bar of 0.40 and 1.31 for predicting no change", "least_change_taken_as_resolved": "0.65 eV"}, "hole barrier": {"bar": "missed, with an error in a change of substrate of 0.80 eV, against a bar of 0.40 and 1.71 for predicting no change", "least_change_taken_as_resolved": "0.8 eV"}}, "failed": {"a barrier's change between two metals on one substrate": "an error of 0.44 eV, against a bar of 0.40 and 0.38 for predicting no change", "work of separation": "an error in a change of 1.04 J/m², against a bar of 0.45 and 0.54 for predicting no change"}}, "known_limit": "Against measurements of liquid metals on crystals with a gap, this method's works of separation did worse than predicting no change. They are those of ideal, clean faces, and can be many times the measured ones, above all on diamond, SiC and nitrides. Where a line on other endings gives only their values, their warnings weren't printed. Such an ending may have a field, charge in its bands, next to no gap or rearranged atoms, as about half of those in a test of junctions did. Our DFT code often warns that a k-mesh, which is shifted off Γ, lacks the crystal's symmetry. For 107 bulk crystals with that warning, the HSE06 gaps were within 0.1 eV of VASP's. Its effect on the slabs is untested.", "warnings": ["Nothing tests whether the two crystals would react, or whether this interface could be grown. Other faces, endings or oxygen contents can give very different values."], "caution": "Some of these results are doubtful; see the notes after them.", "substrate": {"formula": "SrO", "space_group": "Fm-3m", "lattice_lengths_A": [5.149, 5.149, 5.149], "face": "(100)", "cells_in_the_ending": 1, "outer_planes_before_relaxing": "SrO, SrO at 2.6 Å", "hse06_gap_eV": 4.77, "spin_orbit_coupling_included": true, "bare_ionisation_energy_eV": 4.81, "bare_electron_affinity_eV": 0.04}, "film": {"formula": "TaB2", "space_group": "P6/mmm", "lattice_lengths_A": [3.082, 3.082, 3.31], "face": "(0001)", "cells_in_the_ending": 1, "outer_planes_before_relaxing": "Ta, B₂ at 1.7 Å", "bare_work_function_eV": 4.94}, "fit": "5 cells of TaB₂(0001) on 3 of SrO(100), with [1-100] along [001], in 39.8 Å² and 102 atoms; the film is strained by +0.2% and −3.5% in the plane and +1.7% along its normal", "values": {"electron_barrier_eV": 0.31, "hole_barrier_eV": 4.47, "work_of_separation_J_per_m2": 1.24, "shortest_distance_across_A": 2.05, "interface_dipole_eV": 4.59}, "standard_errors": {"electron_barrier_eV": 0.07, "hole_barrier_eV": 0.07}, "definitions": {"electron_barrier_eV": "The substrate's conduction edge less the Fermi level.", "hole_barrier_eV": "The Fermi level less the substrate's valence edge.", "work_of_separation_J_per_m2": "The energy to part the interface into two relaxed slabs, with the film still strained.", "shortest_distance_across_A": "The shortest distance between an atom of the substrate and one of the film.", "interface_dipole_eV": "How far joining raises the film's levels against the substrate's, from where a common vacuum level puts them.", "standard_errors": "Rough allowances for tied endings, a field in a slab or charge in r²SCAN's bands. They aren't statistical, and leave out the method's own error."}, "search": ["the learned potential PET-MAD, with D3's dispersion, relaxed 32 placings of 2 pairs of endings, and has a work of separation of 1.26 J/m² for this one", "SrO ends, before relaxing and in one cell of its face, in SrO, SrO at 2.6 Å", "TaB₂ ends, before relaxing and in one cell of its face, in Ta, B₂ at 1.7 Å"], "other_endings": ["in the same DFT with TaB₂ ending in B₂, Ta at 1.7 Å, which ranks 0.35 J/m² behind: electron barrier 3.94 eV, hole barrier 0.83 eV, dipole +2.37 eV and work of separation 0.82 J/m²"], "bonding": "shortest distance across 2.05 Å (Ta–O, the film's atom first); contacts within 1.17 times their covalent radii and 0.7 Å of both atoms' shortest: Ta–O 5.0 per nm² at 2.05 Å, Ta–Sr 7.5 per nm² at 3.02–3.19 Å", "structure": {"cell_A": [[3.641, 3.641, 0.0], [-7.282, 3.641, 0.0], [0.0, 0.0, 43.2]], "symbols": "Sr O Sr O Sr O Sr O Sr O Sr O Sr O Sr O Sr O Sr O Sr O Sr O Sr O Sr O Sr O Sr O Sr O Sr O Sr O Sr O Sr O B B Ta B B Ta B B Ta B B Ta B B Ta B B Ta B B Ta B B Ta B B Ta B B Ta B B Ta B B Ta B B Ta B B Ta B B Ta B B Ta B B Ta B B Ta B B Ta B B Ta", "substrate_atoms": 42, "positions_from_the_learned_potential_A": [[-3.64, 3.64, 6.6], [-1.82, 5.46, 6.67], [-1.82, 5.46, 9.15], [-3.64, 3.64, 9.15], [-3.64, 3.64, 11.73], [-1.82, 5.46, 11.73], [-1.82, 5.46, 14.3], [-3.64, 3.64, 14.3], [-3.64, 3.64, 16.88], [-1.82, 5.46, 16.88], [-1.81, 5.46, 19.4], [-3.69, 3.69, 19.49], [-3.55, 3.56, 22.1], [-1.96, 5.6, 22.58], [3.64, 3.64, 6.6], [-5.46, 5.46, 6.67], [1.82, 1.82, 9.15], [-0.0, 0.0, 9.15], [0.0, 0.0, 11.73], [1.82, 1.82, 11.73], [1.82, 1.82, 14.3], [0.0, 0.0, 14.3], [0.0, 0.0, 16.88], [-5.46, 5.46, 16.88], [1.81, 1.83, 19.4], [-3.59, 7.23, 19.5], [-0.07, 0.08, 22.1], [-5.3, 5.31, 22.59], [-0.0, 3.64, 6.6], [-1.82, 1.82, 6.67], [-1.82, 1.82, 9.15], [-0.0, 3.64, 9.15], [-0.0, 3.64, 11.73], [-1.82, 1.82, 11.73], [-1.82, 1.82, 14.3], [-0.0, 3.64, 14.3], [-0.0, 3.64, 16.88], [-1.82, 1.82, 16.88], [-1.82, 1.82, 19.41], [-0.0, 3.64, 19.5], [-0.0, 3.65, 22.19], [-1.82, 1.82, 21.73], [0.5, 1.94, 36.6], [-1.2, 2.42, 36.6], [-0.72, 0.72, 34.95], [0.49, 1.94, 33.28], [-1.2, 2.42, 33.28], [-0.72, 0.72, 31.6], [0.49, 1.94, 29.92], [-1.2, 2.43, 29.92], [-0.69, 0.7, 28.24], [0.53, 1.91, 26.62], [-1.2, 2.43, 26.69], [-0.77, 0.77, 25.13], [-1.69, 4.12, 36.6], [-3.39, 4.61, 36.6], [-2.9, 2.91, 34.95], [-1.69, 4.12, 33.28], [-3.39, 4.61, 33.28], [-2.9, 2.91, 31.6], [-1.69, 4.12, 29.92], [-3.39, 4.61, 29.92], [-2.93, 2.93, 28.24], [-1.72, 4.16, 26.62], [-3.41, 4.64, 26.48], [-2.86, 2.86, 25.13], [1.22, 4.85, 36.6], [-0.47, 5.33, 36.6], [0.01, 3.64, 34.95], [1.22, 4.85, 33.28], [-0.48, 5.34, 33.28], [0.01, 3.64, 31.6], [1.22, 4.85, 29.92], [-0.48, 5.34, 29.92], [0.01, 3.64, 28.27], [1.22, 4.85, 26.69], [-0.51, 5.36, 26.62], [0.01, 3.64, 25.21], [-3.87, 6.3, 36.6], [1.71, 3.15, 36.6], [-5.09, 5.09, 34.95], [-3.88, 6.31, 33.28], [1.71, 3.15, 33.28], [-5.09, 5.09, 31.6], [-3.88, 6.31, 29.92], [1.71, 3.15, 29.92], [-5.07, 5.08, 28.25], [-3.85, 6.28, 26.48], [1.73, 3.12, 26.63], [-5.21, 5.22, 24.64], [-4.6, 3.39, 36.6], [-6.3, 3.88, 36.6], [-2.17, 5.82, 34.95], [-4.61, 3.39, 33.28], [-6.3, 3.88, 33.28], [-2.18, 5.82, 31.6], [-4.61, 3.39, 29.92], [-6.3, 3.88, 29.92], [-2.19, 5.83, 28.25], [-4.63, 3.42, 26.48], [-6.27, 3.86, 26.48], [-2.05, 5.69, 24.64]], "relaxed_positions_A": [[-3.64, 3.64, 6.6], [-1.82, 5.46, 6.67], [-1.82, 5.46, 9.15], [-3.64, 3.64, 9.15], [-3.64, 3.64, 11.73], [-1.82, 5.46, 11.73], [-1.82, 5.46, 14.3], [-3.64, 3.64, 14.3], [-3.64, 3.64, 16.88], [-1.82, 5.46, 16.88], [-1.81, 5.45, 19.44], [-3.69, 3.69, 19.47], [-3.54, 3.54, 22.09], [-1.97, 5.61, 22.55], [3.64, 3.64, 6.6], [-5.46, 5.46, 6.67], [1.82, 1.82, 9.15], [-0.0, 0.0, 9.15], [0.0, 0.0, 11.73], [1.82, 1.82, 11.73], [1.82, 1.82, 14.3], [0.0, 0.0, 14.3], [0.0, 0.0, 16.88], [-5.46, 5.46, 16.88], [1.81, 1.83, 19.44], [-3.59, 7.23, 19.47], [-0.09, 0.1, 22.09], [-5.31, 5.31, 22.55], [-0.0, 3.64, 6.6], [-1.82, 1.82, 6.67], [-1.82, 1.82, 9.15], [-0.0, 3.64, 9.15], [0.0, 3.64, 11.73], [-1.82, 1.82, 11.73], [-1.82, 1.82, 14.3], [0.0, 3.64, 14.3], [0.0, 3.64, 16.88], [-1.82, 1.82, 16.88], [-1.82, 1.82, 19.39], [0.0, 3.64, 19.44], [0.0, 3.64, 22.19], [-1.82, 1.82, 21.69], [0.49, 1.94, 36.64], [-1.2, 2.42, 36.64], [-0.72, 0.72, 34.99], [0.49, 1.94, 33.31], [-1.21, 2.42, 33.31], [-0.72, 0.72, 31.64], [0.49, 1.94, 29.96], [-1.21, 2.43, 29.96], [-0.7, 0.71, 28.29], [0.53, 1.9, 26.63], [-1.2, 2.43, 26.68], [-0.76, 0.75, 25.14], [-1.69, 4.12, 36.64], [-3.39, 4.61, 36.64], [-2.91, 2.91, 34.99], [-1.69, 4.12, 33.31], [-3.39, 4.61, 33.31], [-2.91, 2.91, 31.64], [-1.69, 4.12, 29.96], [-3.39, 4.61, 29.96], [-2.92, 2.93, 28.29], [-1.73, 4.16, 26.63], [-3.41, 4.64, 26.5], [-2.87, 2.88, 25.14], [1.22, 4.85, 36.64], [-0.48, 5.33, 36.64], [0.01, 3.64, 34.99], [1.22, 4.85, 33.31], [-0.48, 5.34, 33.31], [0.01, 3.64, 31.64], [1.22, 4.85, 29.96], [-0.48, 5.34, 29.96], [0.01, 3.64, 28.3], [1.22, 4.85, 26.68], [-0.52, 5.37, 26.62], [0.01, 3.64, 25.21], [-3.87, 6.3, 36.64], [1.71, 3.15, 36.64], [-5.09, 5.09, 34.99], [-3.88, 6.31, 33.31], [1.71, 3.15, 33.31], [-5.09, 5.09, 31.64], [-3.88, 6.31, 29.96], [1.71, 3.15, 29.96], [-5.08, 5.09, 28.28], [-3.86, 6.28, 26.5], [1.74, 3.11, 26.63], [-5.19, 5.2, 24.59], [-4.6, 3.39, 36.64], [-6.3, 3.88, 36.64], [-2.18, 5.82, 34.99], [-4.61, 3.39, 33.31], [-6.3, 3.88, 33.31], [-2.18, 5.82, 31.64], [-4.61, 3.39, 29.96], [-6.3, 3.88, 29.96], [-2.18, 5.83, 28.28], [-4.63, 3.41, 26.5], [-6.28, 3.86, 26.5], [-2.08, 5.72, 24.59]], "largest_force_eV_per_A": 0.043}, "notes_on_the_results": {"warnings": ["The slab of SrO carries a field, by which its levels are put 0.46 eV lower at the interface than in its middle. The values are less sure for that."]}, "run_times": ["structure search with the learned potential PET-MAD and D3 (102 atoms): 119 s on 16 vCPUs (AMD EPYC).", "r²SCAN+rVV10 potentials and edges of a bulk crystal in our DFT code (2 atoms): 6 s on 16 vCPUs (Intel Xeon).", "HSE06 band edges of a bulk crystal in our DFT code (2 atoms): 6 s on 16 vCPUs (Intel Xeon).", "r²SCAN+rVV10 relaxation of a slab in our DFT code (102 atoms): 787 s on 16 vCPUs (Intel Xeon).", "r²SCAN+rVV10 single point of a slab in our DFT code (102 atoms): 1,171 s on 16 vCPUs (Intel Xeon).", "r²SCAN+rVV10 relaxation of a slab in our DFT code, 4 runs (42 to 102 atoms): 27 to 334 s each on 16 vCPUs (AMD EPYC, Intel Xeon).", "r²SCAN+rVV10 single point of a slab in our DFT code, 4 runs (42 to 102 atoms): 24 to 238 s each on 16 vCPUs (AMD EPYC, Intel Xeon)."]}